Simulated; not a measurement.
{"material": "P-4m2 CdZnTe₂(100) [zincblende (110)] on C2/m AlNbO₄(001)", "family": "junctions of semiconductors and insulators", "design": {"substrate": "AlNbO4", "film": "CdZnTe2", "fit": 1}, "method": "One abrupt interface between two stoichiometric slabs in vacuum, at 0 K, with the film strained to the substrate. Indices are on the axes of each space group's standard setting. Each crystal was relaxed beforehand in r²SCAN+rVV10 in VASP. The learned potential PET-MAD ranked its faces and endings, and with D3 chose the arrangement, and but for magnetic metals and some other magnets set the film's thinning and inner displacements and each slab's far face, which DFT holds as they are. r²SCAN+rVV10 in our DFT code (PAW, 480 eV, dipole correction) relaxed up to 6 Å on each side of the interface, and the same atoms of each slab alone, for up to three pairs of endings. The values are those of the pair with the highest work of separation less the cost of its two cuts, which is the potential's less what the bare slabs gain in DFT. Band edges are those of the unstrained bulk crystals in HSE06, plus any spin–orbit shift from r²SCAN in VASP, lined up by the atoms' potentials in each slab's middle, and followed to the interface along any field there.", "check_against_measurements": {"summary": "The valence offsets were compared with published measurements on 103 pairs, whatever face was measured, and the conduction offsets on 40, many of them derived from measured gaps. They were 0.91 and 0.93 eV off (root mean square). Half of the valence offsets were within 0.38 eV, but 19 missed by over 1 eV, and the worst by 3.9 eV. Sorted afterwards, those with a face that is said to be made neutral by a partly filled plane, or with a warning of a field, did no better than predicting no change, and those with a gap of over 6 eV were about 1.2 eV off. The work and the dipole are unchecked. About a fifth of the library was added after this comparison: most of its magnets, ordered alloys and semimetals, every crystal of over 24 atoms, and those with Pr, Nd or a noble gas.", "properties": {"valence offset": {"bar": "missed, with a mean error in a change of 0.92 eV, against a bar of 0.35 and 1.76 for predicting no change", "least_change_taken_as_resolved": "0.95 eV"}, "conduction offset": {"bar": "missed, with a mean error in a change of 0.70 eV, against a bar of 0.35 and 1.42 for predicting no change", "least_change_taken_as_resolved": "0.95 eV"}}}, "known_limit": "Our DFT code often warns that a k-mesh, which is shifted off Γ, lacks the crystal's symmetry. For 107 bulk crystals with that warning, the HSE06 gaps were within 0.1 eV of VASP's. Its effect on the slabs is untested.", "warnings": ["Under this face, CdZnTe₂'s ordered cell has planes with unlike shares of Cd and Zn, where a random alloy's are alike. So its bare levels and the values belong to this ordering and ending, and needn't be the alloy's.", "CdZnTe₂ is a small ordered cell, which stands for a crystal whose mixed atoms are usually disordered. Its gap and band edges may differ from a random one's by a few tenths of an eV.", "Nothing tests how far the two crystals would react in time, or whether this interface could be grown. Other faces, endings or oxygen contents can give very different values."], "substrate": {"formula": "AlNbO4", "space_group": "C2/m", "lattice_lengths_A": [12.107, 3.755, 6.469], "face": "(001)", "cells_in_the_ending": 1, "outer_planes_before_relaxing": "AlO₂, NbO at 0.5 Å, O at 2.1 Å, O at 2.4 Å", "on_the_relaxed_bare_face": "each element's outermost atom lies at a depth of 0.0 Å for O, 0.4 Å for Al and 0.6 Å for Nb", "hse06_gap_eV": 5.12, "r2scan_rvv10_gap_without_spin_orbit_coupling_eV": 4.04, "spin_orbit_coupling_included": true, "bare_ionisation_energy_eV": 8.36, "bare_electron_affinity_eV": 3.25}, "film": {"formula": "CdZnTe2", "space_group": "P-4m2", "lattice_lengths_A": [4.431, 4.431, 6.381], "face": "(100)", "cells_in_the_ending": 1, "outer_planes_before_relaxing": "CdTe, ZnTe at 2.2 Å", "on_the_relaxed_bare_face": "each element's outermost atom lies at a depth of 0.0 Å for Te, 0.7 Å for Cd and 2.3 Å for Zn", "note": "The lattice lengths are the unstrained crystal's, and the bare levels the strained film's.", "hse06_gap_eV": 1.53, "r2scan_rvv10_gap_without_spin_orbit_coupling_eV": 1.36, "spin_orbit_coupling_included": true, "bare_ionisation_energy_eV": 5.31, "bare_electron_affinity_eV": 3.78}, "fit": "4 cells of CdZnTe₂(100) on 5 of AlNbO₄(001), with [001] along [1-10], in 113.7 Å² and 260 atoms; the film is strained by +2.7% and −2.1% in the plane and +0.1% along its normal", "values": {"valence_offset_eV": 3.52, "conduction_offset_eV": -0.07, "work_of_separation_J_per_m2": 0.23, "shortest_distance_across_A": 2.37, "interface_dipole_eV": 0.46, "alignment": "between types I and II, as the two conduction edges are nearly level"}, "standard_errors": {}, "definitions": {"valence_offset_eV": "The film's valence edge less the substrate's.", "conduction_offset_eV": "The film's conduction edge less the substrate's.", "work_of_separation_J_per_m2": "The energy to part the interface into two relaxed slabs, with the film still strained.", "shortest_distance_across_A": "The shortest distance between an atom of the substrate and one of the film.", "interface_dipole_eV": "How far joining raises the film's levels against the substrate's, from where a common vacuum level puts them."}, "search": ["the learned potential PET-MAD, with D3's dispersion, relaxed 32 placings of 2 pairs of endings, and has a work of separation of 0.22 J/m² for this one", "AlNbO₄ ends, before relaxing and in one cell of its face, in AlO₂, NbO at 0.5 Å, O at 2.1 Å, O at 2.4 Å", "CdZnTe₂ ends, before relaxing and in one cell of its face, in CdTe, ZnTe at 2.2 Å", "CdZnTe₂'s indices are on its ordered cell's axes, and its (100) is the (110) face of its parent zincblende"], "other_endings": ["in the same DFT with CdZnTe₂ ending in ZnTe, CdTe at 2.2 Å, which ranks 0.04 J/m² behind: valence offset +2.86 eV, conduction offset −0.73 eV, dipole −0.08 eV and work of separation 0.19 J/m², with a bare ionisation energy of 5.43 eV for CdZnTe₂ and Te–O nearest across (its joined cell's furthest atom, of Zn, moved 0.73 Å)"], "bonding": "shortest distance across 2.37 Å (Cd–O, the film's atom first); contacts within 1.17 times their covalent radii and 0.7 Å of both atoms' shortest: Cd–O 0.9 per nm² at 2.37 Å, Te–Nb 0.9 per nm² at 3.45 Å", "structure": {"cell_A": [[1.877, 6.054, 0.0], [-16.897, 6.054, 0.0], [0.0, 0.0, 53.76]], "symbols": "O O Al O Nb O O Nb O Al O O O O Al O Nb O O Nb O Al O O O O Al O Nb O O Nb O Al O O O O Al O Nb O O Nb O Al O O O O Al O Nb O O Nb O Al O O O O Al O Nb O O Nb O Al O O O O Al O Nb O O Nb O Al O O O O Al O Nb O O Nb O Al O O O O Al O Nb O O Nb O Al O O O O Al O Nb O O Nb O Al O O O O Al O Nb O O Nb O Al O O O O Al O Nb O O Nb O Al O O O O Al O Nb O O Nb O Al O O O O Al O Nb O O Nb O Al O O O O Al O Nb O O Nb O Al O O Zn Te Cd Te Zn Te Cd Te Zn Te Cd Te Zn Te Cd Te Zn Te Cd Te Zn Te Cd Te Zn Te Cd Te Zn Te Cd Te Zn Te Cd Te Zn Te Cd Te Zn Te Cd Te Zn Te Cd Te Zn Te Cd Te Zn Te Cd Te Zn Te Cd Te Zn Te Cd Te Zn Te Cd Te Zn Te Cd Te Zn Te Cd Te Zn Te Cd Te", "substrate_atoms": 180, "positions_from_the_learned_potential_A": [[-11.27, 8.1, 6.9], [-13.14, 10.33, 7.03], [-11.26, 9.89, 7.28], [-13.14, 5.83, 7.15], [-11.27, 6.36, 7.55], [-11.27, 9.79, 9.07], [-11.27, 6.49, 9.33], [-11.27, 9.94, 10.85], [-13.14, 10.46, 11.05], [-11.26, 6.34, 11.18], [-13.14, 6.0, 11.41], [-11.27, 8.17, 11.44], [-11.26, 10.1, 13.13], [-11.26, 6.23, 13.17], [-13.14, 5.88, 13.38], [-13.14, 7.81, 13.54], [-11.26, 8.34, 13.75], [-13.14, 5.72, 15.2], [-11.26, 8.48, 15.54], [-13.14, 5.86, 16.99], [-11.26, 6.39, 17.2], [-11.26, 8.32, 17.36], [-13.14, 7.97, 17.57], [-11.26, 10.15, 17.61], [-13.15, 6.03, 19.31], [-11.27, 8.2, 19.31], [-13.15, 7.84, 19.57], [-13.14, 9.78, 19.71], [-11.27, 10.31, 19.87], [-13.16, 7.67, 21.43], [-11.25, 10.39, 21.66], [-13.19, 7.74, 23.23], [-11.38, 8.35, 23.61], [-11.42, 10.24, 23.43], [-13.23, 9.9, 23.68], [-13.17, 5.96, 23.82], [-7.51, 8.1, 6.9], [-11.26, 4.27, 7.03], [-9.39, 3.84, 7.28], [-9.39, 5.83, 7.15], [-7.51, 6.36, 7.55], [-9.39, 3.74, 9.07], [-7.51, 6.49, 9.33], [-9.39, 3.88, 10.85], [-11.27, 4.41, 11.05], [-7.51, 6.34, 11.18], [-9.39, 6.0, 11.41], [-7.51, 8.17, 11.44], [-9.39, 4.05, 13.13], [-7.51, 6.23, 13.17], [-9.39, 5.88, 13.38], [-9.39, 7.81, 13.54], [-7.51, 8.34, 13.75], [-9.39, 5.72, 15.2], [-7.51, 8.48, 15.54], [-9.39, 5.86, 16.99], [-7.51, 6.39, 17.2], [-7.51, 8.32, 17.36], [-9.39, 7.97, 17.57], [-9.39, 4.1, 17.61], [-9.38, 6.02, 19.32], [-7.5, 8.21, 19.34], [-9.4, 7.85, 19.53], [-9.38, 9.8, 19.66], [-9.39, 4.25, 19.89], [-9.52, 7.72, 21.34], [-9.38, 4.24, 21.7], [-9.47, 7.74, 23.12], [-7.6, 7.61, 23.37], [-9.69, 4.34, 23.44], [-9.43, 9.71, 23.73], [-9.88, 6.04, 23.7], [-5.63, 2.04, 6.9], [-7.51, 4.27, 7.03], [-5.63, 3.84, 7.28], [-5.63, 5.83, 7.15], [-3.76, 6.36, 7.55], [-5.63, 3.74, 9.07], [-3.76, 6.49, 9.33], [-5.64, 3.88, 10.85], [-7.51, 4.41, 11.05], [-3.75, 6.34, 11.18], [-5.63, 6.0, 11.41], [-5.63, 2.11, 11.44], [-5.63, 4.05, 13.13], [-3.75, 6.23, 13.17], [-5.63, 5.88, 13.38], [-5.63, 7.81, 13.54], [-5.63, 2.28, 13.75], [-5.63, 5.72, 15.2], [-5.63, 2.42, 15.54], [-5.63, 5.86, 16.99], [-3.75, 6.39, 17.2], [-5.63, 2.27, 17.36], [-5.63, 7.97, 17.57], [-5.63, 4.1, 17.61], [-5.62, 6.05, 19.34], [-5.63, 2.17, 19.33], [-5.61, 7.88, 19.56], [-7.49, 3.78, 19.69], [-5.62, 4.29, 19.93], [-5.56, 7.86, 21.44], [-5.58, 4.52, 21.74], [-5.69, 7.93, 23.23], [-5.61, 2.67, 23.63], [-5.09, 4.49, 23.47], [-8.21, 3.6, 24.17], [-5.26, 6.23, 23.83], [-15.02, 8.1, 6.9], [0.0, 4.27, 7.03], [-15.02, 9.89, 7.28], [-15.02, 11.88, 7.15], [-15.02, 6.36, 7.55], [-15.02, 9.79, 9.07], [-15.02, 6.49, 9.33], [-15.02, 9.94, 10.85], [-0.0, 4.41, 11.05], [-15.02, 6.34, 11.18], [-15.02, 12.05, 11.41], [-15.02, 8.17, 11.44], [-15.02, 10.1, 13.13], [-15.02, 6.23, 13.17], [-15.02, 11.93, 13.38], [-0.0, 1.76, 13.54], [-15.02, 8.34, 13.75], [-15.02, 11.77, 15.2], [-15.02, 8.48, 15.54], [-15.02, 11.92, 16.99], [-15.02, 6.39, 17.2], [-15.02, 8.32, 17.36], [-0.0, 1.92, 17.57], [-15.02, 10.15, 17.61], [-15.03, 12.08, 19.28], [-15.02, 8.2, 19.33], [0.0, 1.79, 19.53], [-0.0, 3.72, 19.68], [-15.02, 10.31, 19.87], [0.03, 1.58, 21.37], [-15.05, 10.47, 21.65], [-0.0, 1.7, 23.15], [-15.06, 8.32, 23.55], [-15.02, 10.31, 23.42], [0.02, 3.86, 23.65], [-15.01, 12.1, 23.88], [-1.88, 2.04, 6.9], [-3.75, 4.27, 7.03], [-1.88, 3.84, 7.28], [-1.88, 5.83, 7.15], [-0.0, 6.36, 7.55], [-1.88, 3.74, 9.07], [-0.0, 6.49, 9.33], [-1.88, 3.88, 10.85], [-3.76, 4.41, 11.05], [-0.0, 6.34, 11.18], [-1.88, 6.0, 11.41], [-1.88, 2.11, 11.44], [-1.88, 4.05, 13.13], [-0.0, 6.23, 13.17], [-1.88, 5.88, 13.38], [-3.75, 1.76, 13.54], [-1.88, 2.28, 13.75], [-1.88, 5.72, 15.2], [-1.88, 2.42, 15.54], [-1.88, 5.86, 16.99], [-0.0, 6.39, 17.2], [-1.88, 2.27, 17.36], [-3.75, 1.92, 17.57], [-1.88, 4.1, 17.61], [-1.88, 6.04, 19.3], [-1.89, 2.15, 19.34], [-3.76, 1.81, 19.54], [-3.75, 3.76, 19.72], [-1.86, 4.28, 19.87], [-3.84, 1.69, 21.41], [-1.8, 4.49, 21.65], [-3.76, 1.84, 23.18], [-1.86, 2.15, 23.45], [-1.7, 4.41, 23.43], [-3.44, 3.92, 23.7], [-1.87, 6.18, 23.87], [-0.59, 4.84, 46.08], [-2.33, 6.64, 46.86], [-3.81, 2.09, 44.52], [-1.14, 2.97, 44.36], [-0.7, 4.42, 42.2], [-2.35, 6.55, 42.2], [-3.79, 2.17, 39.98], [-1.12, 3.02, 39.98], [-0.7, 4.42, 37.76], [-2.35, 6.55, 37.76], [-3.79, 2.17, 35.54], [-1.12, 3.02, 35.54], [-0.7, 4.42, 33.33], [-2.35, 6.55, 33.33], [-3.85, 2.2, 31.12], [-1.15, 2.99, 31.16], [-0.71, 4.36, 28.93], [-2.43, 6.42, 29.0], [-3.72, 2.46, 27.36], [-1.16, 3.11, 26.7], [-13.27, 9.38, 46.08], [-15.0, 11.18, 46.86], [-16.49, 6.63, 44.52], [-13.81, 7.51, 44.36], [-13.37, 8.96, 42.2], [-15.02, 11.09, 42.2], [-16.46, 6.71, 39.98], [-13.79, 7.56, 39.98], [-13.37, 8.96, 37.76], [-15.02, 11.09, 37.76], [-16.46, 6.71, 35.54], [-13.79, 7.56, 35.54], [-13.37, 8.96, 33.33], [-15.02, 11.09, 33.33], [-16.46, 6.7, 31.11], [-13.79, 7.58, 31.11], [-13.34, 8.99, 28.88], [-15.04, 11.07, 28.9], [-16.35, 7.05, 27.11], [-13.73, 7.69, 26.67], [-9.04, 7.86, 46.08], [-10.78, 9.66, 46.86], [-12.26, 5.12, 44.52], [-9.59, 5.99, 44.36], [-9.15, 7.45, 42.2], [-10.79, 9.58, 42.2], [-12.23, 5.2, 39.98], [-9.56, 6.05, 39.98], [-9.15, 7.45, 37.76], [-10.79, 9.58, 37.76], [-12.23, 5.2, 35.54], [-9.56, 6.05, 35.54], [-9.15, 7.45, 33.33], [-10.79, 9.58, 33.33], [-12.24, 5.22, 31.12], [-9.55, 6.03, 31.16], [-9.03, 7.42, 28.98], [-10.75, 9.56, 28.92], [-12.03, 5.62, 27.23], [-9.46, 6.33, 26.7], [-4.82, 6.35, 46.08], [-6.56, 8.15, 46.86], [-8.04, 3.61, 44.52], [-5.36, 4.48, 44.36], [-4.92, 5.94, 42.2], [-6.57, 8.06, 42.2], [-8.01, 3.68, 39.98], [-5.34, 4.53, 39.98], [-4.92, 5.94, 37.76], [-6.57, 8.06, 37.76], [-8.01, 3.68, 35.54], [-5.34, 4.53, 35.54], [-4.92, 5.94, 33.33], [-6.57, 8.06, 33.33], [-8.02, 3.63, 31.04], [-5.38, 4.57, 31.09], [-5.06, 5.96, 28.8], [-6.52, 8.18, 28.7], [-8.05, 3.95, 26.45], [-5.34, 4.51, 26.64]], "relaxed_positions_A": [[-11.27, 8.1, 6.9], [-13.14, 10.33, 7.03], [-11.26, 9.89, 7.28], [-13.14, 5.83, 7.15], [-11.27, 6.36, 7.55], [-11.27, 9.79, 9.07], [-11.27, 6.49, 9.33], [-11.27, 9.94, 10.85], [-13.14, 10.46, 11.05], [-11.26, 6.34, 11.18], [-13.14, 6.0, 11.41], [-11.27, 8.17, 11.44], [-11.26, 10.1, 13.13], [-11.26, 6.23, 13.17], [-13.14, 5.88, 13.38], [-13.14, 7.81, 13.54], [-11.26, 8.34, 13.75], [-13.14, 5.72, 15.2], [-11.26, 8.48, 15.54], [-13.14, 5.86, 16.99], [-11.26, 6.39, 17.2], [-11.26, 8.32, 17.36], [-13.14, 7.97, 17.57], [-11.26, 10.15, 17.61], [-13.15, 6.02, 19.3], [-11.27, 8.2, 19.31], [-13.15, 7.84, 19.58], [-13.14, 9.78, 19.71], [-11.26, 10.3, 19.88], [-13.16, 7.67, 21.43], [-11.24, 10.38, 21.66], [-13.18, 7.74, 23.24], [-11.37, 8.34, 23.61], [-11.39, 10.24, 23.45], [-13.21, 9.9, 23.66], [-13.15, 5.96, 23.82], [-7.51, 8.1, 6.9], [-11.26, 4.27, 7.03], [-9.39, 3.84, 7.28], [-9.39, 5.83, 7.15], [-7.51, 6.36, 7.55], [-9.39, 3.74, 9.07], [-7.51, 6.49, 9.33], [-9.39, 3.88, 10.85], [-11.27, 4.41, 11.05], [-7.51, 6.34, 11.18], [-9.39, 6.0, 11.41], [-7.51, 8.17, 11.44], [-9.39, 4.05, 13.13], [-7.51, 6.23, 13.17], [-9.39, 5.88, 13.38], [-9.39, 7.81, 13.54], [-7.51, 8.34, 13.75], [-9.39, 5.72, 15.2], [-7.51, 8.48, 15.54], [-9.39, 5.86, 16.99], [-7.51, 6.39, 17.2], [-7.51, 8.32, 17.36], [-9.39, 7.97, 17.57], [-9.39, 4.1, 17.61], [-9.38, 6.02, 19.3], [-7.5, 8.2, 19.34], [-9.4, 7.85, 19.53], [-9.38, 9.8, 19.65], [-9.39, 4.24, 19.89], [-9.55, 7.72, 21.33], [-9.38, 4.24, 21.69], [-9.48, 7.72, 23.12], [-7.6, 7.66, 23.33], [-9.68, 4.31, 23.46], [-9.43, 9.71, 23.74], [-9.86, 6.02, 23.67], [-5.63, 2.04, 6.9], [-7.51, 4.27, 7.03], [-5.63, 3.84, 7.28], [-5.63, 5.83, 7.15], [-3.76, 6.36, 7.55], [-5.63, 3.74, 9.07], [-3.76, 6.49, 9.33], [-5.64, 3.88, 10.85], [-7.51, 4.41, 11.05], [-3.75, 6.34, 11.18], [-5.63, 6.0, 11.41], [-5.63, 2.11, 11.44], [-5.63, 4.05, 13.13], [-3.75, 6.23, 13.17], [-5.63, 5.88, 13.38], [-5.63, 7.81, 13.54], [-5.63, 2.28, 13.75], [-5.63, 5.72, 15.2], [-5.63, 2.42, 15.54], [-5.63, 5.86, 16.99], [-3.75, 6.39, 17.2], [-5.63, 2.27, 17.36], [-5.63, 7.97, 17.57], [-5.63, 4.1, 17.61], [-5.62, 6.05, 19.32], [-5.63, 2.17, 19.33], [-5.61, 7.88, 19.58], [-7.49, 3.77, 19.69], [-5.63, 4.29, 19.94], [-5.54, 7.86, 21.43], [-5.6, 4.51, 21.73], [-5.68, 7.93, 23.22], [-5.61, 2.64, 23.62], [-5.13, 4.47, 23.49], [-8.18, 3.6, 24.16], [-5.3, 6.22, 23.81], [-15.02, 8.1, 6.9], [0.0, 4.27, 7.03], [-15.02, 9.89, 7.28], [-15.02, 11.88, 7.15], [-15.02, 6.36, 7.55], [-15.02, 9.79, 9.07], [-15.02, 6.49, 9.33], [-15.02, 9.94, 10.85], [-0.0, 4.41, 11.05], [-15.02, 6.34, 11.18], [-15.02, 12.05, 11.41], [-15.02, 8.17, 11.44], [-15.02, 10.1, 13.13], [-15.02, 6.23, 13.17], [-15.02, 11.93, 13.38], [0.0, 1.76, 13.54], [-15.02, 8.34, 13.75], [-15.02, 11.77, 15.2], [-15.02, 8.48, 15.54], [-15.02, 11.92, 16.99], [-15.02, 6.39, 17.2], [-15.02, 8.32, 17.36], [0.0, 1.92, 17.57], [-15.02, 10.15, 17.61], [-15.03, 12.08, 19.27], [-15.02, 8.2, 19.33], [0.0, 1.79, 19.55], [0.0, 3.72, 19.69], [-15.02, 10.31, 19.88], [0.04, 1.57, 21.37], [-15.03, 10.49, 21.65], [0.01, 1.72, 23.16], [-15.04, 8.32, 23.54], [-15.01, 10.32, 23.44], [0.04, 3.85, 23.63], [-15.0, 12.11, 23.91], [-1.88, 2.04, 6.9], [-3.75, 4.27, 7.03], [-1.88, 3.84, 7.28], [-1.88, 5.83, 7.15], [-0.0, 6.36, 7.55], [-1.88, 3.74, 9.07], [-0.0, 6.49, 9.33], [-1.88, 3.88, 10.85], [-3.76, 4.41, 11.05], [0.0, 6.34, 11.18], [-1.88, 6.0, 11.41], [-1.88, 2.11, 11.44], [-1.88, 4.05, 13.13], [0.0, 6.23, 13.17], [-1.88, 5.88, 13.38], [-3.75, 1.76, 13.54], [-1.88, 2.28, 13.75], [-1.88, 5.72, 15.2], [-1.88, 2.42, 15.54], [-1.88, 5.86, 16.99], [0.0, 6.39, 17.2], [-1.88, 2.27, 17.36], [-3.75, 1.92, 17.57], [-1.88, 4.1, 17.61], [-1.88, 6.04, 19.28], [-1.89, 2.15, 19.34], [-3.76, 1.81, 19.56], [-3.76, 3.75, 19.73], [-1.86, 4.27, 19.88], [-3.84, 1.67, 21.41], [-1.8, 4.48, 21.65], [-3.76, 1.84, 23.19], [-1.85, 2.2, 23.42], [-1.7, 4.37, 23.45], [-3.47, 3.92, 23.68], [-1.85, 6.17, 23.85], [-0.6, 4.84, 46.07], [-2.34, 6.64, 46.85], [-3.82, 2.1, 44.5], [-1.14, 2.97, 44.35], [-0.7, 4.43, 42.19], [-2.35, 6.56, 42.19], [-3.79, 2.18, 39.97], [-1.12, 3.03, 39.97], [-0.7, 4.43, 37.75], [-2.35, 6.56, 37.75], [-3.79, 2.18, 35.53], [-1.12, 3.03, 35.53], [-0.7, 4.43, 33.31], [-2.35, 6.56, 33.32], [-3.85, 2.18, 31.1], [-1.15, 2.99, 31.14], [-0.7, 4.33, 28.91], [-2.42, 6.41, 28.97], [-3.74, 2.44, 27.33], [-1.17, 3.12, 26.64], [-13.27, 9.38, 46.07], [-15.01, 11.18, 46.85], [-16.49, 6.64, 44.5], [-13.82, 7.51, 44.35], [-13.38, 8.97, 42.19], [-15.02, 11.1, 42.19], [-16.46, 6.72, 39.97], [-13.79, 7.57, 39.97], [-13.38, 8.97, 37.75], [-15.02, 11.1, 37.75], [-16.46, 6.72, 35.53], [-13.79, 7.57, 35.53], [-13.38, 8.97, 33.31], [-15.02, 11.1, 33.32], [-16.47, 6.7, 31.09], [-13.8, 7.58, 31.1], [-13.35, 8.97, 28.88], [-15.04, 11.07, 28.86], [-16.4, 7.0, 27.0], [-13.76, 7.7, 26.63], [-9.05, 7.87, 46.07], [-10.79, 9.67, 46.85], [-12.27, 5.13, 44.5], [-9.59, 6.0, 44.35], [-9.15, 7.46, 42.19], [-10.8, 9.58, 42.19], [-12.24, 5.2, 39.97], [-9.57, 6.06, 39.97], [-9.15, 7.46, 37.75], [-10.8, 9.58, 37.75], [-12.24, 5.2, 35.53], [-9.57, 6.06, 35.53], [-9.15, 7.46, 33.31], [-10.8, 9.58, 33.32], [-12.26, 5.21, 31.1], [-9.57, 6.03, 31.15], [-9.06, 7.4, 28.97], [-10.76, 9.56, 28.88], [-12.07, 5.6, 27.16], [-9.5, 6.34, 26.66], [-4.82, 6.36, 46.07], [-6.56, 8.16, 46.85], [-8.04, 3.61, 44.5], [-5.37, 4.49, 44.35], [-4.93, 5.94, 42.19], [-6.57, 8.07, 42.19], [-8.01, 3.69, 39.97], [-5.35, 4.54, 39.97], [-4.93, 5.94, 37.75], [-6.57, 8.07, 37.75], [-8.01, 3.69, 35.53], [-5.35, 4.54, 35.53], [-4.93, 5.94, 33.31], [-6.57, 8.07, 33.32], [-8.03, 3.64, 31.04], [-5.38, 4.56, 31.09], [-5.06, 5.96, 28.82], [-6.54, 8.17, 28.71], [-8.05, 3.96, 26.5], [-5.33, 4.54, 26.62]], "largest_force_eV_per_A": 0.042}, "run_times": ["structure search with the learned potential PET-MAD and D3 (260 atoms): 1,006 s on 16 vCPUs (AMD EPYC).", "r²SCAN+rVV10 potentials and edges of a bulk crystal in our DFT code, 2 runs (4 to 12 atoms): 5 to 6 s each on 16 vCPUs (AMD EPYC).", "HSE06 band edges of a bulk crystal in our DFT code, 2 runs (4 to 12 atoms): 8 to 10 s each on 16 vCPUs (AMD EPYC).", "r²SCAN+rVV10 relaxation of a slab in our DFT code, 2 runs (260 atoms): 2,019 to 2,333 s each on 60 vCPUs (AMD EPYC).", "r²SCAN+rVV10 single point of a slab in our DFT code, 2 runs (260 atoms): 476 to 736 s each on 60 vCPUs (AMD EPYC, Intel Xeon).", "r²SCAN+rVV10 relaxation of a slab in our DFT code, 3 runs (80 to 180 atoms): 85 to 223 s each on 16 vCPUs (AMD EPYC).", "r²SCAN+rVV10 single point of a slab in our DFT code, 3 runs (80 to 180 atoms): 104 to 130 s each on 16 vCPUs (AMD EPYC)."]}